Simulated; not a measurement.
{"series": "Adsorption of the compounds MCp2 on hydroxylated monoclinic ZrO₂(-111), with 4.5 bridging OH per nm²", "what_changes": "the central atom M", "about": "These values are gathered from the members' own records, and the series may have further members that aren't given here. A pair of members is compared in the methods that have both. The methods disagree on it if two put it in opposite orders, each by more than any stated margin, and it's otherwise too close to tell if one is within that margin. Signs are counted likewise. A percentage is null where the mean size is within the margin. Agreement between methods doesn't show that they're right.", "quantities": [{"quantity": "adsorption energy, in eV", "methods_and_checks": ["Plane-wave PAW DFT, with one adsorbate in a periodic slab's cell. A learned potential proposed the poses, r²SCAN+rVV10 relaxed the best, and the other functionals took its lowest structure, which they relaxed again on metals and left as it was elsewhere, so another form may be lower in them. Each value is for the lowest structure found in which the adsorbate stays whole, counted from the clean slab and the free adsorbate, and is negative for binding. A member that reacted in every start, or in effect in its lowest structure, is missing. Reactions weren't searched for and no barrier was calculated, so a member with no remark on a lower product may be only metastable too. Members can also differ in their cell, as each one's coverage shows, and unlike surfaces in their slab's thickness and in how fully they're ended."], "members": [{"member": "MgCp2", "note": "0.8 per nm²; Mg bonded to the surface's O at 2.00 Å, with 3 Mg–C bonds much stretched, with 1 Zr–O bond of the slab opened; its class is unchecked against measurements; its own record has a doubt", "r²SCAN+rVV10": -1.67, "rev-vdW-DF2": -1.39, "RPBE-D3": -1.54, "HSE06-D3": -2.02, "ωB97M-V": -1.74}, {"member": "CoCp2", "note": "0.8 per nm²; C bonded to the surface's Zr at 2.80 Å; its class is unchecked against measurements", "r²SCAN+rVV10": -0.94, "rev-vdW-DF2": -0.78, "RPBE-D3": -0.82, "HSE06-D3": -1.03, "ωB97M-V": -0.98}, {"member": "NiCp2", "note": "0.8 per nm²; C bonded to the surface's Zr at 2.86 Å; its class is unchecked against measurements", "r²SCAN+rVV10": -0.89, "rev-vdW-DF2": -0.72, "RPBE-D3": -0.77, "HSE06-D3": -0.99, "ωB97M-V": -0.96}, {"member": "RuCp2", "note": "0.8 per nm²; H partly bonded to the surface's Zr at 2.58 Å; its class is unchecked against measurements", "r²SCAN+rVV10": -0.86, "rev-vdW-DF2": -0.69, "RPBE-D3": -0.87, "HSE06-D3": -1.05, "ωB97M-V": -0.93}], "agreement": {"margin": 0.05, "all methods": {"on_each_member's_sign": {"agree": 4, "disagree": 0}, "on_each_pair's_order": {"agree": 3, "disagree": 0, "too_close_to_tell": 3}}, "rev-vdW-DF2 against r²SCAN+rVV10": {"on_each_member's_sign": {"agree": 4, "disagree": 0}, "on_each_pair's_order": {"agree": 4, "disagree": 0, "too_close_to_tell": 2}, "mean_difference": 0.195, "mean_absolute_difference_as_percent_of_the_mean_size": 17.9, "mean_absolute_difference_in_changes_between_members_as_percent_of_their_mean_size": 14.5}, "RPBE-D3 against r²SCAN+rVV10": {"on_each_member's_sign": {"agree": 4, "disagree": 0}, "on_each_pair's_order": {"agree": 3, "disagree": 0, "too_close_to_tell": 3}, "mean_difference": 0.09, "mean_absolute_difference_as_percent_of_the_mean_size": 8.7, "mean_absolute_difference_in_changes_between_members_as_percent_of_their_mean_size": 16.9}, "HSE06-D3 against r²SCAN+rVV10": {"on_each_member's_sign": {"agree": 4, "disagree": 0}, "on_each_pair's_order": {"agree": 3, "disagree": 0, "too_close_to_tell": 3}, "mean_difference": -0.183, "mean_absolute_difference_as_percent_of_the_mean_size": 16.7, "mean_absolute_difference_in_changes_between_members_as_percent_of_their_mean_size": 35.1}, "ωB97M-V against r²SCAN+rVV10": {"on_each_member's_sign": {"agree": 4, "disagree": 0}, "on_each_pair's_order": {"agree": 3, "disagree": 0, "too_close_to_tell": 3}, "mean_difference": -0.0625, "mean_absolute_difference_as_percent_of_the_mean_size": 5.7, "mean_absolute_difference_in_changes_between_members_as_percent_of_their_mean_size": 3.6}}}]}